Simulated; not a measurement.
{"formula": "BaSr3Bi4O12", "space_group": "P1", "property": "Seebeck coefficient against doping and temperature", "of": {"carriers": "electrons"}, "method": {"name": "Boltzmann equation at a constant relaxation time, on r²SCAN's bands with spin–orbit coupling", "program": "The DFT code and BoltzTraP2 26.3.1", "known_error": "In our tests on 18 doped crystals with gaps under 1 eV in r²SCAN, it missed 76 measured coefficients by 24 μV/K in the median, and nine in ten by under 100. Our checks add no k-points between the lines that a note describes, so a value can occasionally be off by several times what they show, above all where many bands cross near an edge, as in a supercell."}, "notes": ["The undoped values hang on the gap, and the coefficient above all on the assumption that electrons and holes have the same relaxation time. At 300 K they hold only for a perfect crystal, since a real one's defects can outnumber so few carriers.", "Each mass is that of one parabolic band with as many electrons and the same conductivity or Seebeck coefficient. Those are of the electrons alone, and count the undoped crystal's own among them.", "The values without an axis are for grains of all orientations side by side. In so low a symmetry the axes are the conductivity's principal ones, which are found anew at each doping and temperature.", "While one sign of carrier conducts, the coefficient depends on how the relaxation time changes with energy, and not on its length. The second set of values has scattering in proportion to the density of states, which in doped crystals missed measurements by more, nearly always falling short, and sometimes had the wrong sign.", "Doping only moves the Fermi level in the static crystal's bands, which is crude at 10²¹ per cm³. Phonon drag and polarons are left out, and whether the crystal can be so doped or so heated isn't calculated."], "caution": "Some of these results are doubtful; see the notes after them.", "structure": {"cell": {"a": 6.004, "b": 6.134, "c": 8.571, "alpha": 89.85, "beta": 89.69, "gamma": 89.89}, "sites": [["Ba", "1a", -0.0007, 0.0023, -0.0005], ["Sr", "1a", 0.0189, 0.0865, 0.4987], ["Sr", "1a", 0.4919, 0.5795, 0.4994], ["Sr", "1a", 0.5197, 0.4894, 0.0008], ["Bi", "1a", 0.004, 0.5364, 0.7451], ["Bi", "1a", 0.0041, 0.5384, 0.2549], ["Bi", "1a", 0.5071, 0.0342, 0.7452], ["Bi", "1a", 0.5079, 0.0353, 0.2562], ["O", "1a", 0.1049, 0.5514, 0.9818], ["O", "1a", 0.1949, 0.8154, 0.6885], ["O", "1a", 0.224, 0.841, 0.3061], ["O", "1a", 0.2801, 0.3317, 0.6903], ["O", "1a", 0.3116, 0.3153, 0.31], ["O", "1a", 0.4349, 0.0763, 0.0163], ["O", "1a", 0.6103, 0.9912, 0.4926], ["O", "1a", 0.6903, 0.7443, 0.2023], ["O", "1a", 0.7165, 0.7264, 0.7978], ["O", "1a", 0.7916, 0.235, 0.2175], ["O", "1a", 0.8018, 0.2577, 0.7923], ["O", "1a", 0.9026, 0.5005, 0.5075]], "relaxed_in": "r²SCAN", "starting_structure": "a guess, made by putting other elements into another crystal's structure, and relaxing or resizing it with learned potentials"}, "values": {"net_doping_per_cm3": [1e+18, 1e+19, 1e+20, 1e+21], "seebeck_coefficient_microvolt_per_K": {"300 K": [-374, -187, -77, -34], "600 K": [-410, -297, -150, -66], "900 K": [-174, -303, -210, -92]}, "seebeck_coefficient_with_scattering_by_density_of_states_microvolt_per_K": {"300 K": [-327, -139, -21, -9], "600 K": [-392, -215, -60, -15], "900 K": [-300, -254, -102, -23]}, "seebeck_coefficient_by_axis_microvolt_per_K": {"best conducting": {"300 K": [-373, -185, -75, -33], "600 K": [-412, -292, -145, -65], "900 K": [-177, -304, -204, -92]}, "second": {"300 K": [-375, -188, -78, -37], "600 K": [-380, -300, -154, -70], "900 K": [-121, -284, -217, -96]}, "third": {"300 K": [-375, -187, -79, -33], "600 K": [-441, -300, -152, -63], "900 K": [-236, -322, -212, -89]}}, "conductivity_over_relaxation_time_1e18_per_ohm_m_s": {"300 K": [0.071, 0.7, 6.3, 50], "600 K": [0.08, 0.66, 6.1, 49], "900 K": [0.43, 0.77, 5.8, 46]}, "conductivity_over_relaxation_time_by_axis_1e18_per_ohm_m_s": {"best conducting": {"300 K": [0.093, 0.92, 8.0, 58], "600 K": [0.1, 0.84, 7.6, 57], "900 K": [0.53, 0.95, 7.1, 54]}, "second": {"300 K": [0.06, 0.6, 5.5, 49], "600 K": [0.072, 0.57, 5.4, 48], "900 K": [0.43, 0.71, 5.3, 45]}, "third": {"300 K": [0.059, 0.58, 5.3, 44], "600 K": [0.066, 0.55, 5.2, 42], "900 K": [0.34, 0.64, 5.0, 40]}}, "undoped_seebeck_coefficient_microvolt_per_K": {"300 K": -373, "600 K": -185, "900 K": -141}, "undoped_seebeck_coefficient_with_scattering_by_density_of_states_microvolt_per_K": {"300 K": -898, "600 K": -452, "900 K": -303}, "undoped_seebeck_coefficient_by_axis_microvolt_per_K": {"best conducting": {"300 K": -175, "600 K": -152, "900 K": -138}, "second": {"300 K": -374, "600 K": -120, "900 K": -90}, "third": {"300 K": -787, "600 K": -331, "900 K": -209}}, "undoped_conductivity_over_relaxation_time_1e18_per_ohm_m_s": {"300 K": 7.4e-05, "600 K": 0.039, "900 K": 0.41}, "undoped_conductivity_over_relaxation_time_by_axis_1e18_per_ohm_m_s": {"best conducting": {"300 K": 0.0001, "600 K": 0.05, "900 K": 0.51}, "second": {"300 K": 6.9e-05, "600 K": 0.038, "900 K": 0.41}, "third": {"300 K": 4.9e-05, "600 K": 0.028, "900 K": 0.32}}, "undoped_carriers_of_each_sign_per_cm3": {"300 K": 750000000000000.0, "600 K": 4.2e+17, "900 K": 4.9e+18}, "fermi_level_above_the_conduction_band_bottom_eV": {"300 K": [-0.05, 0.02, 0.17, 0.46], "600 K": [-0.15, -0.03, 0.14, 0.44], "900 K": [-0.16, -0.1, 0.1, 0.42]}, "conductivity_mass_in_electron_masses": {"300 K": [0.4, 0.4, 0.45, 0.56], "600 K": [0.43, 0.43, 0.46, 0.58], "900 K": [0.46, 0.46, 0.49, 0.61]}, "seebeck_mass_in_electron_masses": {"300 K": [0.39, 0.4, 0.58, 1.1], "600 K": [0.49, 0.5, 0.66, 1.1], "900 K": [0.64, 0.65, 0.76, 1.1]}, "highest_power_factor_over_relaxation_time_1e10_W_per_m_K2_s": {"300 K": 6.4, "600 K": 22, "900 K": 41}, "doping_at_that_power_factor_per_cm3": {"300 K": 7e+20, "600 K": 7e+20, "900 K": 7e+20}, "seebeck_coefficient_at_that_power_factor_microvolt_per_K": {"300 K": -43, "600 K": -79, "900 K": -110}, "with_a_coefficient_of_at_least_100_microvolt_per_K": {"highest_power_factor_over_relaxation_time_1e10_W_per_m_K2_s": {"300 K": 2.9, "600 K": 20}, "doping_at_that_power_factor_per_cm3": {"300 K": 4e+19, "600 K": 4e+20}, "seebeck_coefficient_at_that_power_factor_microvolt_per_K": {"300 K": -101, "600 K": -101}}, "gap_of_these_bands_eV": 0.54}, "ground_state": {"method": "r²SCAN", "program": "dft", "energy_above_hull_meV_per_atom": 6, "magnetic_order": "none"}, "notes_on_the_results": {"notes": ["The undoped crystal's own electrons and holes change the coefficient by 10 μV/K or more up to 10¹⁸ per cm³ at 600 K and up to 10¹⁹ at 900 K, and the second set's often at heavier doping and lower temperature too. Those values hang on the gap, and on giving electrons and holes the same relaxation time. r²SCAN usually makes a gap too narrow. HSE06 gives these bands a gap of 0.96 eV.", "The bands have a gap of 0.54 eV, against a gap of 0.64 eV without spin–orbit coupling.", "Within 0.3 eV of their bottom, the conduction bands have minima at the zone-boundary point k = (0.5, 0, 0.5) (one valley), at the zone-boundary point k = (0.5, 0, 0.5) (one valley, 0.14 eV higher) and at the zone-boundary point k = (0, 0.5, 0.5) (one valley, 0.24 eV higher). Here k is in the reciprocal axes of the conventional cell. Valleys with a barrier of under 15 meV between them count as one. Where two bands cross, the interpolation can make the crossing look like a valley.", "The sums count the calculated bands' states within 1.2 eV of the band edges, with BoltzTraP2's limit on the Fermi function's argument (fd._FD_XMAX) set to 60. For the second set, our script finds the mean squared velocity at each energy in bins of 0.005 meV, on up to eight randomly shifted k-meshes.", "BoltzTraP2 interpolated the bands from 1,540 k-points that symmetry leaves distinct, and misses further points near the edges by about 1 meV. The crystal's lattice planes lie up to 8.6 Å apart, so each k-point near a band edge was put on a line of 12 across the zone, at right angles to those planes. As a check, the sums were repeated with lines of half as many, and with a Fourier series that is smoother from one line to the next, each time with other random shifts. That changes the given tables of Seebeck coefficients and conductivities by 2% or less, with a coefficient's size taken as at least 86 μV/K and at most 500.", "The highest power factor is sought among the dopings of 10¹⁷ to 10²¹ per cm³ that give the coefficient the carriers' own sign, and leave the Fermi level within 0.5 eV of the gap. At 300 and 600 K its coefficient is under 100 μV/K in size, so the carriers' own conduction of heat would leave a poor thermoelectric.", "The remaining notes are on the crystal's structure and ground state.", "At its size, the gap in r²SCAN is typically 20 to 40% too narrow, by our tests, and can be under half the real one."]}, "run_times": {"this_property": ["r²SCAN+SOC single point with band energies, 5 runs (20 atoms, 64 k-points): from 85 s to 1.9 min (both of those: bands at 133 k-points) on 16 vCPUs, summing to 8.7 min.", "r²SCAN+SOC single point with band energies, 5 runs (20 atoms, 64 k-points, bands at 193 k-points): 3.8 to 4.8 min each on 16 vCPUs (Intel Xeon), summing to 22 min.", "BoltzTraP2, band interpolation and Boltzmann transport, 3 runs (20 atoms, 8 bands): from 16 s (1,081 irreducible k-points) to 21 s (1,540 irreducible k-points) on 4 vCPUs (AMD EPYC), summing to 54 s.", "BoltzTraP2, band interpolation and search for valleys (20 atoms, 8 bands, 581 irreducible k-points): 5 s on 4 vCPUs (AMD EPYC).", "Together these used 8.4 vCPU-hours."]}}